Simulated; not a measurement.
{"formula": "Na2PoO2(OH)4", "space_group": "C2/c", "property": "band gap", "method": {"name": "HSE06, without phonons or spin–orbit coupling, but for the values that name the coupling", "program": "dft", "known_error": "In our tests on 150 semiconductors to which it gave 1 to 4 eV, HSE06 missed the measured gap by 0.3 eV on average, and was up to about 1 eV too narrow in ionic ones."}, "notes": ["The change that spin–orbit coupling makes to the gap is from HSE06 made self-consistent with it.", "The remaining notes are on the crystal's structure and ground state.", "Nearly all the compounds of Po from which the hull is built are copies of like elements' compounds, so a missing competing phase is likelier than usual."], "structure": {"cell": {"a": 5.885, "b": 10.284, "c": 9.129, "beta": 94.92}, "sites": [["Na", "4e", 0, 0.1364, 0.25], ["Na", "4e", 0, 0.7982, 0.25], ["Po", "4e", 0, 0.4776, 0.25], ["O", "8f", 0.1246, 0.3239, 0.1279], ["O", "8f", 0.1309, 0.3904, 0.6232], ["O", "8f", 0.1851, 0.0362, 0.6262], ["H", "8f", 0.0563, 0.3399, 0.0263], ["H", "8f", 0.2237, 0.0541, 0.5244]], "relaxed_in": "r²SCAN+rVV10", "starting_structure": "a guess, made by putting other elements into another crystal's structure, with its cell estimated from like compounds, by learned potentials and a fit to DFT's volumes"}, "values": {"band_gap_eV": 3.17, "gap_type": "direct", "valence_top_at": "Γ", "conduction_bottom_at": "Γ", "least_direct_gap_eV": 3.17, "band_gap_with_spin_orbit_eV": 3.21, "least_direct_gap_with_spin_orbit_eV": 3.21}, "ground_state": {"method": "r²SCAN+rVV10", "program": "dft", "energy_above_hull_meV_per_atom": 15, "band_gap_eV": 2.05, "band_gap_with_spin_orbit_eV": 2.08, "magnetic_order": "none"}, "run_times": {"this_property": ["HSE06 single point with band energies (26 atoms, 45 k-points, bands at 6 k-points): 47 s on 16 vCPUs (Intel Xeon).", "HSE06 single point (26 atoms, 18 k-points): 17 s on 16 vCPUs (Intel Xeon).", "HSE06+SOC single point (26 atoms, 18 k-points): 10 min on 16 vCPUs (Intel Xeon).", "Together these used 3.0 vCPU-hours."]}}